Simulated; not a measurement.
{"property": "segregation of a dopant, solute or vacancy to a planar fault", "host": "ZnSe", "host_structure": "zinc-blende", "fault": "intrinsic stacking fault on (1 1 1)", "guest": "Li on a site of Zn, at a charge of −1", "series": ["Guests on sites of Zn at the intrinsic stacking fault on (1 1 1) in zinc-blende ZnSe"], "definition": "A segregation energy is that of the cell with the guest at a site, less that with it at the reference, 12.7 Å from the fault's middle. A negative one means that the fault binds the guest. The cell has a uniform background of opposite charge, and no free carriers. The record is for this charge alone, which needn't be the stable one. The fault is polar: in r²SCAN an electron's potential energy steps by +0.013 eV across it, as the height rises towards the cation face. So a negative guest lies 0.013 eV higher anywhere above the fault, until free carriers screen the step. Its energies are shifted to count from the crystal on the other side, with the repeated cell's own field taken out. Every method takes r²SCAN's step, so they agree more than they otherwise would.", "method": "r²SCAN, with plane waves and PAW, in a fixed periodic cell of 192 sites, in which the faults lie 26 Å apart and the guest 13.9 Å from its images. The learned potential PET-MAD, which knows no charge, relaxed 20 starts, with the guest or its neighbours pushed off each site. r²SCAN relaxed every atom, from each ideal site, shaken and without symmetry. The plane waves faded out smoothly about a cutoff of 450 eV, with Gaussian smearing of 0.01 eV, and energies are taken to zero width. The k-mesh was 2×2×1, shifted off Γ. The DFT code's search for lower electronic states ran on each final structure, and included magnetic ones. HSE06 and PBEsol repeated the main sites as single points on r²SCAN's structures, at 300 and 300 eV. The structures were scaled by 0.994 for PBEsol, which brings the pure host to that functional's own volume. There is no spin–orbit coupling, and no vibration or temperature. Neighbours are listed out to 2.99 Å, or to 1.22 times the nearest one's distance if that is more.", "known_errors": "No segregation energy has been checked against a measurement. Wider or longer cells moved ten guests' energies by 0.003 eV (3%) on average, and at most by 0.019. A search with about three times the starts, and harder shakes, changed one of 32 cases drawn at random by over 0.01 eV: an interstitial H, by 0.08. None of those guests had a lone pair.", "segregation_energy_on_the_site_nearest_the_fault's_middle_eV": {"r2SCAN": 0.001, "HSE06": 0.004, "PBEsol": 0.0}, "agreement": "Every method is within 0.01 of zero.", "lowest_site_near_the_fault": {"height_ang": -2.87, "segregation_energy_eV": {"r2SCAN": -0.005, "HSE06": -0.004, "PBEsol": -0.005}}, "sites": [{"height_ang": 0.41, "segregation_energy_eV": {"r2SCAN": 0.001, "HSE06": 0.004, "PBEsol": 0.0}, "r2SCAN": {"without_the_guest": {"stacking": "hexagonal", "neighbours_ang": "4 Se at 2.457", "bader_charge_e": 0.84}, "neighbours_ang": "3 Se at 2.480, 1 Se at 2.487", "move_off_the_site_ang": 0.0, "bader_charge_e": 0.87, "gap_on_a_mesh_that_misses_the_band_edges_eV": 2.44}}, {"height_ang": -2.87, "segregation_energy_eV": {"r2SCAN": -0.005, "HSE06": -0.004, "PBEsol": -0.005}, "r2SCAN": {"without_the_guest": {"stacking": "hexagonal", "neighbours_ang": "4 Se at 2.456", "bader_charge_e": 0.84}, "neighbours_ang": "3 Se at 2.476, 1 Se at 2.481", "move_off_the_site_ang": 0.01, "bader_charge_e": 0.87, "gap_on_a_mesh_that_misses_the_band_edges_eV": 2.47}}, {"height_ang": 3.69, "segregation_energy_eV": {"r2SCAN": 0.012}, "r2SCAN": {"without_the_guest": {"stacking": "cubic", "neighbours_ang": "4 Se at 2.454", "bader_charge_e": 0.84}, "neighbours_ang": "3 Se at 2.475, 1 Se at 2.480", "move_off_the_site_ang": 0.01, "bader_charge_e": 0.87, "gap_on_a_mesh_that_misses_the_band_edges_eV": 2.45}}, {"height_ang": 10.23, "segregation_energy_eV": {"r2SCAN": 0.012}, "r2SCAN": {"without_the_guest": {"stacking": "cubic", "neighbours_ang": "4 Se at 2.454", "bader_charge_e": 0.84}, "neighbours_ang": "4 Se at 2.473", "move_off_the_site_ang": 0.0, "bader_charge_e": 0.87, "gap_on_a_mesh_that_misses_the_band_edges_eV": 2.5}}, {"height_ang": -12.69, "role": "the reference", "stands_at_eV": 0.0, "r2SCAN": {"without_the_guest": {"stacking": "cubic", "neighbours_ang": "4 Se at 2.454", "bader_charge_e": 0.84}, "neighbours_ang": "4 Se at 2.473", "move_off_the_site_ang": 0.0, "bader_charge_e": 0.87, "gap_on_a_mesh_that_misses_the_band_edges_eV": 2.52}}], "clean_fault_r2SCAN": {"energy_mJ_per_m2": 18.9, "expansion_along_the_normal_ang": 0.024, "volume_for_each_site_ang3": 22.77}, "perfect_crystal_r2SCAN": {"space_group": "F-43m (216)", "unstrained_cell_to_which_the_indices_refer": {"a_ang": 5.667, "b_ang": 5.667, "c_ang": 5.667, "alpha": 90.0, "beta": 90.0, "gamma": 90.0}, "bulk_modulus_at_fixed_shape_and_sites_GPa": 65, "unstrained_gap_eV": 1.88}, "structures_r2SCAN": {"about": "The atoms are those nearest the guest, in Å from it, with z along the fault's normal.", "cell_ang": [[12.021, -6.94, 0.0], [0.0, 13.88, 0.0], [0.0, 0.0, 26.197]], "at_a_height_of_0.41_ang": ["Li 0.000 0.000 0.000", "Se -2.023 -1.168 -0.832", "Se 0.000 2.336 -0.832", "Se 2.023 -1.168 -0.832", "Se 0.000 0.000 2.487", "Zn 1.965 3.470 -0.023", "Zn 3.988 -0.033 -0.022", "Zn -2.023 -3.437 -0.023", "Zn 2.022 -3.437 -0.022", "Zn -1.966 3.470 -0.023", "Zn -3.988 -0.033 -0.023", "Zn -2.015 -1.163 -3.242", "Zn -1.970 -1.137 3.280", "Zn 0.000 2.327 -3.242", "Zn 0.000 2.274 3.279", "Zn 2.015 -1.163 -3.242", "Zn 1.969 -1.137 3.280", "Se 0.000 0.000 -4.088"], "at_the_reference": ["Li 0.000 0.000 0.000", "Se 2.017 1.165 -0.827", "Se 0.000 -2.329 -0.827", "Se -2.017 1.164 -0.827", "Se 0.000 0.000 2.475", "Zn -1.969 -1.137 3.267", "Zn 1.969 -1.137 3.267", "Zn 0.000 2.274 3.267", "Zn 2.020 3.436 -0.028", "Zn 3.986 0.032 -0.028", "Zn -1.965 -3.468 -0.028", "Zn 1.965 -3.468 -0.028", "Zn -3.986 0.032 -0.028", "Zn -2.021 3.436 -0.028", "Zn 2.020 1.166 -3.234", "Zn 0.000 -2.333 -3.234", "Zn -2.021 1.167 -3.234"]}, "run_times": ["r²SCAN relaxation of the perfect crystal, in the DFT code (2 atoms): 9 s on 8 vCPUs (AMD EPYC).", "r²SCAN relaxation of a fault, with single points of it and of the perfect crystal, in the DFT code, 2 runs (16 to 28 atoms): 96 to 167 s each on 16 vCPUs (AMD EPYC).", "a search of a guest's sites and forms on the learned potential PET-MAD (192 atoms): 80 s on 16 vCPUs (AMD EPYC).", "r²SCAN runs of the wide cell without a guest, in the DFT code, 2 runs (192 atoms): 113 to 373 s each on 16 vCPUs (AMD EPYC, Intel Xeon).", "r²SCAN relaxation and single point of a guest at one site, in the DFT code, 5 runs (192 atoms): 606 to 1,721 s each on 16 vCPUs (AMD EPYC, Intel Xeon).", "HSE06 single points on r²SCAN's structures, in the DFT code (192 atoms): 77 s on one H100.", "PBEsol search for the perfect crystal's volume, in the DFT code (2 atoms): 4 s on 8 vCPUs (AMD EPYC).", "PBEsol single points on r²SCAN's structures, in the DFT code, 3 runs (192 atoms): 280 to 407 s each on 16 vCPUs (AMD EPYC 9755, Intel Xeon)."]}